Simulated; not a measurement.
{"material": "Fm-3m RbH(100) on Fm-3m MgO(100)", "family": "junctions of semiconductors and insulators", "design": {"substrate": "MgO", "film": "RbH", "fit": 1}, "method": "One abrupt interface between two stoichiometric slabs in vacuum, at 0 K, with the film strained to the substrate. Indices are on the axes of each space group's standard setting. Each crystal was relaxed beforehand in r²SCAN+rVV10 in VASP. The learned potential PET-MAD ranked its faces and endings, and with D3 chose the arrangement, and but for magnetic metals and some other magnets set the film's thinning and inner displacements and each slab's far face, which DFT holds as they are. r²SCAN+rVV10 in our DFT code (PAW, 480 eV, dipole correction) relaxed up to 6 Å on each side of the interface, and the same atoms of each slab alone, for up to three pairs of endings. The values are those of the pair with the highest work of separation less the cost of its two cuts, which is the potential's less what the bare slabs gain in DFT. Band edges are those of the unstrained bulk crystals in HSE06, plus any spin–orbit shift from r²SCAN in VASP, lined up by the atoms' potentials in each slab's middle, and followed to the interface along any field there.", "check_against_measurements": {"summary": "The valence offsets were compared with published measurements on 103 pairs, whatever face was measured, and the conduction offsets on 40, many of them derived from measured gaps. They were 0.91 and 0.93 eV off (root mean square). Half of the valence offsets were within 0.38 eV, but 19 missed by over 1 eV, and the worst by 3.9 eV. Sorted afterwards, those with a face that is said to be made neutral by a partly filled plane, or with a warning of a field, did no better than predicting no change, and those with a gap of over 6 eV were about 1.2 eV off. The work and the dipole are unchecked. About a fifth of the library was added after this comparison: most of its magnets, ordered alloys and semimetals, every crystal of over 24 atoms, and those with Pr, Nd or a noble gas.", "properties": {"valence offset": {"bar": "missed, with a mean error in a change of 0.92 eV, against a bar of 0.35 and 1.76 for predicting no change", "least_change_taken_as_resolved": "0.95 eV"}, "conduction offset": {"bar": "missed, with a mean error in a change of 0.70 eV, against a bar of 0.35 and 1.42 for predicting no change", "least_change_taken_as_resolved": "0.95 eV"}}}, "known_limit": "Our DFT code often warns that a k-mesh, which is shifted off Γ, lacks the crystal's symmetry. For 107 bulk crystals with that warning, the HSE06 gaps were within 0.1 eV of VASP's. Its effect on the slabs is untested.", "warnings": ["Nothing tests how far the two crystals would react in time, or whether this interface could be grown. Other faces, endings or oxygen contents can give very different values."], "substrate": {"formula": "MgO", "space_group": "Fm-3m", "lattice_lengths_A": [4.185, 4.185, 4.185], "face": "(100)", "cells_in_the_ending": 1, "outer_planes_before_relaxing": "MgO, MgO at 2.1 Å", "on_the_relaxed_bare_face": "each element's outermost atom lies at a depth of 0.0 Å for O and 0.0 Å for Mg", "hse06_gap_eV": 6.69, "r2scan_rvv10_gap_without_spin_orbit_coupling_eV": 5.78, "spin_orbit_coupling_included": false, "bare_ionisation_energy_eV": 6.32, "bare_electron_affinity_eV": -0.37}, "film": {"formula": "RbH", "space_group": "Fm-3m", "lattice_lengths_A": [5.961, 5.961, 5.961], "face": "(100)", "cells_in_the_ending": 1, "outer_planes_before_relaxing": "RbH, RbH at 3.0 Å", "on_the_relaxed_bare_face": "each element's outermost atom lies at a depth of 0.0 Å for Rb and 0.1 Å for H", "note": "The lattice lengths are the unstrained crystal's, and the bare levels the strained film's.", "hse06_gap_eV": 3.9, "r2scan_rvv10_gap_without_spin_orbit_coupling_eV": 3.24, "spin_orbit_coupling_included": true, "bare_ionisation_energy_eV": 3.92, "bare_electron_affinity_eV": 0.02}, "fit": "1 cell of RbH(100) on 2 of MgO(100), with [01-1] along [001], in 17.5 Å² and 50 atoms; the film is strained by −0.7% and −0.7% in the plane and +0.3% along its normal", "values": {"valence_offset_eV": 0.78, "conduction_offset_eV": -2.01, "work_of_separation_J_per_m2": 0.35, "shortest_distance_across_A": 2.48, "interface_dipole_eV": -1.62, "alignment": "straddling (type I), with the lower conduction edge in RbH and the higher valence edge in RbH"}, "standard_errors": {}, "definitions": {"valence_offset_eV": "The film's valence edge less the substrate's.", "conduction_offset_eV": "The film's conduction edge less the substrate's.", "work_of_separation_J_per_m2": "The energy to part the interface into two relaxed slabs, with the film still strained.", "shortest_distance_across_A": "The shortest distance between an atom of the substrate and one of the film.", "interface_dipole_eV": "How far joining raises the film's levels against the substrate's, from where a common vacuum level puts them."}, "search": ["the learned potential PET-MAD, with D3's dispersion, relaxed 32 placings, and has a work of separation of 0.45 J/m² for this one", "MgO ends, before relaxing and in one cell of its face, in MgO, MgO at 2.1 Å", "RbH ends, before relaxing and in one cell of its face, in RbH, RbH at 3.0 Å"], "other_endings": [], "bonding": "shortest distance across 2.48 Å (H–Mg, the film's atom first); contacts within 1.17 times their covalent radii and 0.7 Å of both atoms' shortest: Rb–Mg 5.7 per nm² at 2.94 Å", "structure": {"cell_A": [[2.959, 2.959, 0.0], [-2.959, 2.959, 0.0], [0.0, 0.0, 50.4]], "symbols": "Mg O Mg O Mg O Mg O Mg O Mg O Mg O Mg O Mg O Mg O Mg O Mg O Mg O Mg O Mg O Mg O Mg O Mg O Rb H Rb H Rb H Rb H Rb H Rb H Rb H", "substrate_atoms": 36, "positions_from_the_learned_potential_A": [[2.96, 2.96, 6.53], [1.48, 1.48, 6.51], [1.48, 1.48, 8.62], [2.96, 2.96, 8.63], [2.96, 2.96, 10.71], [1.48, 1.48, 10.73], [1.48, 1.48, 12.81], [0.0, 2.96, 12.81], [0.0, 0.0, 14.9], [1.48, 1.48, 14.9], [1.48, 1.48, 17.0], [-0.0, 2.96, 17.0], [-2.96, 2.96, 19.1], [-1.48, 4.44, 19.07], [1.48, 1.48, 21.2], [-2.96, 2.96, 21.17], [-2.96, 2.96, 23.51], [-1.48, 4.44, 23.32], [-0.0, 2.96, 6.53], [1.48, 4.44, 6.51], [1.48, 4.44, 8.62], [-0.0, 2.96, 8.63], [-0.0, 2.96, 10.71], [1.48, 4.44, 10.73], [-1.48, 1.48, 12.81], [-2.96, 2.96, 12.81], [-0.0, 2.96, 14.9], [-1.48, 1.48, 14.9], [1.48, 4.44, 17.0], [2.96, 2.96, 17.0], [0.0, 2.96, 19.09], [-1.48, 1.48, 19.08], [-1.48, 1.48, 21.2], [0.0, 2.96, 21.15], [0.0, 2.96, 23.14], [-1.48, 1.48, 23.32], [0.04, 2.94, 43.89], [-2.92, 2.93, 43.81], [-2.91, 2.95, 40.9], [0.04, 2.94, 40.92], [0.04, 2.94, 37.91], [-2.92, 2.94, 37.91], [-2.92, 2.94, 34.92], [0.04, 2.94, 34.92], [0.04, 2.94, 31.93], [-2.92, 2.94, 31.93], [-2.95, 2.96, 29.0], [0.01, 2.96, 28.93], [0.01, 2.96, 26.12], [-2.95, 2.96, 25.83]], "relaxed_positions_A": [[2.96, 2.96, 6.53], [1.48, 1.48, 6.51], [1.48, 1.48, 8.62], [2.96, 2.96, 8.63], [2.96, 2.96, 10.71], [1.48, 1.48, 10.73], [1.48, 1.48, 12.81], [0.0, 2.96, 12.81], [0.0, 0.0, 14.9], [1.48, 1.48, 14.9], [1.48, 1.48, 17.0], [0.0, 2.96, 17.0], [-2.96, 2.96, 19.1], [-1.48, 4.44, 19.1], [1.48, 1.48, 21.2], [-2.96, 2.96, 21.21], [-2.96, 2.96, 23.47], [-1.48, 4.44, 23.34], [-0.0, 2.96, 6.53], [1.48, 4.44, 6.51], [1.48, 4.44, 8.62], [-0.0, 2.96, 8.63], [-0.0, 2.96, 10.71], [1.48, 4.44, 10.73], [-1.48, 1.48, 12.81], [-2.96, 2.96, 12.81], [0.0, 2.96, 14.9], [-1.48, 1.48, 14.9], [1.48, 4.44, 17.0], [2.96, 2.96, 17.0], [0.0, 2.96, 19.08], [-1.48, 1.48, 19.1], [-1.48, 1.48, 21.2], [0.0, 2.96, 21.17], [0.0, 2.96, 23.16], [-1.48, 1.48, 23.34], [0.03, 2.94, 43.92], [-2.93, 2.94, 43.84], [-2.92, 2.95, 40.93], [0.03, 2.95, 40.94], [0.03, 2.95, 37.94], [-2.93, 2.95, 37.94], [-2.93, 2.95, 34.95], [0.03, 2.95, 34.95], [0.03, 2.95, 31.96], [-2.93, 2.95, 31.96], [-2.95, 2.96, 28.98], [0.01, 2.96, 29.01], [0.01, 2.96, 26.1], [-2.95, 2.96, 25.95]], "largest_force_eV_per_A": 0.012}, "run_times": ["structure search with the learned potential PET-MAD and D3 (50 atoms): 96 s on 16 vCPUs (AMD EPYC).", "r²SCAN+rVV10 potentials and edges of a bulk crystal in our DFT code, 2 runs (2 atoms): 5 to 6 s each on 16 vCPUs (AMD EPYC, Intel Xeon).", "HSE06 band edges of a bulk crystal in our DFT code, 2 runs (2 atoms): 4 to 5 s each on 16 vCPUs (AMD EPYC).", "r²SCAN+rVV10 relaxation of a slab in our DFT code, 3 runs (14 to 50 atoms): 13 to 65 s each on 16 vCPUs (AMD EPYC).", "r²SCAN+rVV10 single point of a slab in our DFT code, 3 runs (14 to 50 atoms): 6 to 58 s each on 16 vCPUs (AMD EPYC, Intel Xeon)."]}